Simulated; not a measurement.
{"property": "segregation of a dopant, solute or vacancy to a planar fault", "host": "AlN", "host_structure": "wurtzite", "fault": "I1 stacking fault on (0 0 0 1)", "guest": "Si on a site of N, at a charge of −1", "series": ["Guests on sites of N at the I1 stacking fault on (0 0 0 1) in wurtzite AlN"], "definition": "A segregation energy is that of the cell with the guest at a site, less that with it at the reference, 13.4 Å from the fault's middle. A negative one means that the fault binds the guest. The cell has a uniform background of opposite charge, and no free carriers. The record is for this charge alone, which needn't be the stable one. The fault is polar: in r²SCAN an electron's potential energy steps by −0.291 eV across it, as the height rises towards the cation face. So a negative guest lies 0.291 eV higher anywhere below the fault, until free carriers screen the step. Its energies are shifted to count from the crystal on the other side, with the repeated cell's own field taken out. Every method takes r²SCAN's step, so they agree more than they otherwise would.", "method": "r²SCAN, with plane waves and PAW, in a fixed periodic cell of 264 sites, in which the faults lie 27 Å apart and the guest 10.8 Å from its images. The learned potential PET-MAD, which knows no charge, relaxed 24 starts, with the guest or its neighbours pushed off each site. r²SCAN relaxed every atom, from each ideal site and from a form off it, shaken and without symmetry. The plane waves faded out smoothly about a cutoff of 510 eV, with Gaussian smearing of 0.01 eV, and energies are taken to zero width. The k-mesh was 2×2×1, shifted off Γ. The DFT code's search for lower electronic states ran on each final structure, and included magnetic ones. HSE06 and PBEsol repeated the main sites as single points on r²SCAN's structures, at 480 and 480 eV. The structures were scaled by 1.002 for PBEsol, which brings the pure host to that functional's own volume. There is no spin–orbit coupling, and no vibration or temperature. Neighbours are listed out to 2.30 Å, or to 1.22 times the nearest one's distance if that is more.", "known_errors": "No segregation energy has been checked against a measurement. Wider or longer cells moved ten guests' energies by 0.003 eV (3%) on average, and at most by 0.019. A search with about three times the starts, and harder shakes, changed one of 32 cases drawn at random by over 0.01 eV: an interstitial H, by 0.08. None of those guests had a lone pair.", "segregation_energy_on_the_site_nearest_the_fault's_middle_eV": {"r2SCAN": -0.232, "HSE06": -0.237, "PBEsol": -0.21}, "agreement": "The methods agree on the sign. They span 0.027, or 12% of their mean size.", "sites": [{"height_ang": 0.95, "segregation_energy_eV": {"r2SCAN": -0.232, "HSE06": -0.237, "PBEsol": -0.21}, "r2SCAN": {"without_the_guest": {"stacking": "cubic", "neighbours_ang": "3 Al at 1.893, 1 Al at 1.911", "bader_charge_e": -2.5}, "neighbours_ang": "3 Al at 2.197, 1 Al at 2.224", "move_off_the_site_ang": 0.01, "bader_charge_e": -2.82, "gap_on_a_mesh_that_misses_the_band_edges_eV": 2.95}}, {"height_ang": -1.55, "segregation_energy_eV": {"r2SCAN": 0.169, "HSE06": 0.145, "PBEsol": 0.153}, "r2SCAN": {"without_the_guest": {"stacking": "hexagonal", "neighbours_ang": "3 Al at 1.889, 1 Al at 1.899", "bader_charge_e": -2.5}, "neighbours_ang": "3 Al at 2.189, 1 Al at 2.233", "move_off_the_site_ang": 0.02, "bader_charge_e": -2.79, "gap_on_a_mesh_that_misses_the_band_edges_eV": 2.74}}, {"height_ang": 3.45, "segregation_energy_eV": {"r2SCAN": 0.016}, "r2SCAN": {"without_the_guest": {"stacking": "hexagonal", "neighbours_ang": "3 Al at 1.889, 1 Al at 1.898", "bader_charge_e": -2.5}, "neighbours_ang": "3 Al at 2.190, 1 Al at 2.220", "move_off_the_site_ang": 0.04, "bader_charge_e": -2.84, "gap_on_a_mesh_that_misses_the_band_edges_eV": 3.08}}, {"height_ang": -4.04, "segregation_energy_eV": {"r2SCAN": 0.295}, "r2SCAN": {"without_the_guest": {"stacking": "hexagonal", "neighbours_ang": "3 Al at 1.889, 1 Al at 1.898", "bader_charge_e": -2.5}, "neighbours_ang": "3 Al at 2.191, 1 Al at 2.230", "move_off_the_site_ang": 0.02, "bader_charge_e": -2.83, "gap_on_a_mesh_that_misses_the_band_edges_eV": 2.82}}, {"height_ang": -11.52, "segregation_energy_eV": {"r2SCAN": 0.292}, "r2SCAN": {"without_the_guest": {"stacking": "hexagonal", "neighbours_ang": "3 Al at 1.889, 1 Al at 1.898", "bader_charge_e": -2.5}, "neighbours_ang": "3 Al at 2.191, 1 Al at 2.229", "move_off_the_site_ang": 0.02, "bader_charge_e": -2.84, "gap_on_a_mesh_that_misses_the_band_edges_eV": 2.72}}, {"height_ang": 13.41, "role": "the reference", "stands_at_eV": 0.0, "r2SCAN": {"without_the_guest": {"stacking": "hexagonal", "neighbours_ang": "3 Al at 1.889, 1 Al at 1.898", "bader_charge_e": -2.5}, "neighbours_ang": "3 Al at 2.191, 1 Al at 2.229", "move_off_the_site_ang": 0.02, "bader_charge_e": -2.84, "gap_on_a_mesh_that_misses_the_band_edges_eV": 2.74}}], "clean_fault_r2SCAN": {"energy_mJ_per_m2": 105, "expansion_along_the_normal_ang": 0.036, "volume_for_each_site_ang3": 10.42}, "perfect_crystal_r2SCAN": {"space_group": "P6_3mc (186)", "unstrained_cell_to_which_the_indices_refer": {"a_ang": 3.107, "b_ang": 3.107, "c_ang": 4.979, "alpha": 90.0, "beta": 90.0, "gamma": 120.0}, "bulk_modulus_at_fixed_shape_and_sites_GPa": 211, "unstrained_gap_eV": 4.91}, "structures_r2SCAN": {"about": "The atoms are those nearest the guest, in Å from it, with z along the fault's normal.", "cell_ang": [[9.321, -5.382, 0.0], [0.0, 10.763, 0.0], [-1.554, 0.897, 27.42]], "at_a_height_of_0.95_ang": ["Si 0.000 0.000 0.000", "Al -1.799 1.039 0.713", "Al 1.799 1.039 0.713", "Al 0.000 -2.077 0.713", "Al 0.000 0.000 -2.224", "Al 0.000 0.000 2.930", "N 0.000 1.866 -2.602", "N -1.616 -0.933 -2.602", "N 1.616 -0.933 -2.602", "N 1.622 2.791 0.026", "N 3.229 0.009 0.026", "N -1.606 -2.801 0.026", "N 1.606 -2.801 0.026", "N -3.229 0.009 0.026", "N -1.623 2.791 0.026", "N -1.642 0.948 2.615", "N 1.642 0.948 2.615", "N 0.000 -1.896 2.615"], "at_the_reference": ["Si 0.000 0.000 0.000", "Al -1.797 -1.038 0.702", "Al 0.000 2.075 0.702", "Al 1.797 -1.038 0.702", "Al 0.000 0.000 -2.229", "Al 0.000 0.000 2.909", "N 0.000 1.898 2.596", "N -1.643 -0.949 2.596", "N 1.644 -0.949 2.596", "N 1.589 2.806 -0.005", "N 3.224 -0.027 -0.005", "N -1.635 -2.779 -0.005", "N 1.636 -2.779 -0.005", "N -1.612 -0.931 -2.633", "N -3.224 -0.027 -0.005", "N -1.589 2.806 -0.005", "N 1.612 -0.931 -2.633", "N 0.000 1.862 -2.633"]}, "run_times": ["r²SCAN relaxation of the perfect crystal, in the DFT code (4 atoms): 10 s on 8 vCPUs (AMD EPYC).", "r²SCAN relaxation of a fault, with single points of it and of the perfect crystal, in the DFT code, 2 runs (22 to 38 atoms): 43 to 101 s each on 16 vCPUs (AMD EPYC).", "a search of a guest's sites and forms on the learned potential PET-MAD (264 atoms): 179 s on 16 vCPUs (Intel Xeon).", "r²SCAN runs of the wide cell without a guest, in the DFT code, 2 runs (264 atoms): 23 to 72 s each on 16 vCPUs (AMD EPYC, Intel Xeon).", "r²SCAN relaxation and single point of a guest at one site, in the DFT code, 12 runs (264 atoms): 183 to 806 s each on 16 vCPUs (AMD EPYC, Intel Xeon).", "HSE06 single points on r²SCAN's structures, in the DFT code (264 atoms): 1,627 s on 32 vCPUs (Intel Xeon).", "PBEsol search for the perfect crystal's volume, in the DFT code (4 atoms): 4 s on 8 vCPUs (AMD EPYC).", "PBEsol single points on r²SCAN's structures, in the DFT code, 3 runs (264 atoms): 94 to 114 s each on 16 vCPUs (AMD EPYC, Intel Xeon)."]}